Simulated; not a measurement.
{"formula": "Ba3Zn4Sn2", "space_group": "C2/m", "property": "plasma frequency and Fermi velocity", "method": {"name": "r²SCAN", "program": "The DFT code and BoltzTraP2 26.3.1", "known_error": "In our tests on 28 metals, its plasma frequencies missed the measured ones by 13% in the median and were mostly too high, most of all in the magnets Fe and FeSn, at 1.7 and 2.6 times the measured."}, "notes": ["BoltzTraP2 interpolated the bands from 1640 irreducible k-points. The sums over the Fermi surface are at 300 K, without spin–orbit coupling. The plasma frequency is Drude's, unscreened. All electrons are taken to have one mean free path λ, which isn't calculated. Correlations that make electrons heavier are left out.", "These are the figures of the magnetic order that is given, and can change much with that order."], "caution": "The crystal's structure or ground state is in some doubt; see the notes after the results.", "structure": {"cell": {"a": 12.709, "b": 4.642, "c": 9.509, "beta": 99.33}, "sites": [["Ba", "2a", 0, 0, 0], ["Ba", "4i", 0.3349, 0, 0.334], ["Zn", "4i", 0.0533, 0, 0.3927], ["Zn", "4i", 0.2742, 0, 0.9464], ["Sn", "4i", 0.3879, 0, 0.7226]], "relaxed_in": "r²SCAN", "starting_structure": "a guess, made by putting other elements into a known structure and scaling its cell"}, "values": {"plasma_frequency_eV": 2.3, "rms_fermi_velocity_1e5_m_per_s": 3.86, "resistivity_times_mean_free_path_1e-16_ohm_m2": 42.0, "lowest_plasma_frequency_eV": 1.48, "highest_plasma_frequency_eV": 2.74, "resistivity_times_mean_free_path_along_best_axis_1e-16_ohm_m2": 33.5, "resistivity_times_mean_free_path_along_worst_axis_1e-16_ohm_m2": 77.4, "spin_polarisation_of_current_percent": -4}, "ground_state": {"method": "r²SCAN", "program": "dft", "energy_above_hull_meV_per_atom": 65, "magnetic_order": "ferromagnetic"}, "notes_on_the_results": {"notes": ["The plasma frequency is 2.74 eV at 9° from [10−1], 2.48 along b and 1.48 at 8° from [101], with a root mean square of 2.30.", "The resistivity times λ is 33.5 × 10⁻¹⁶ Ω m² at 2° from [10−1], 34.9 along b and 77.4 at 19° from [101], with a harmonic mean of 42.0.", "The mean plasma frequency is 1.59 eV for the majority spin and 1.66 eV for the minority spin, which add in squares. In these sums the two spins have 0.28 and 0.14 states per eV and atom, with root-mean-square velocities of 3.29 and 4.79 × 10⁵ m/s. With one relaxation time, the current's spin polarisation is 4%, in favour of the minority spin.", "The remaining notes are on the crystal's structure and ground state.", "DFT often gives a metal weak moments that the real one lacks, so this one's may not be real."]}, "run_times": {"this_property": ["r²SCAN single point with band energies, 8 runs (9 atoms, 384 k-points, spin-polarised): from 34 s (bands at 86 k-points) to 71 s (bands at 320 k-points) on 16 vCPUs (AMD EPYC), summing to 6.8 min.", "BoltzTraP2, band interpolation and Boltzmann transport, 4 runs (9 atoms, 12 bands): from 3 s (86 irreducible k-points) to 11 s (1,640 irreducible k-points) on 4 vCPUs (AMD EPYC), summing to 22 s.", "Together these used 1.9 vCPU-hours."]}}